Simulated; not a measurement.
{"material": "R-3m CuCrO₂(01-12) on F-43m GaAs(110)", "family": "junctions of semiconductors and insulators", "design": {"substrate": "GaAs", "film": "CuCrO2", "fit": 1}, "method": "One abrupt interface between two stoichiometric slabs in vacuum, at 0 K, with the film strained to the substrate. Indices are on the axes of each space group's standard setting. Each crystal was relaxed beforehand in r²SCAN+rVV10 in VASP. The learned potential PET-MAD ranked its faces and endings, and with D3 chose the arrangement, and but for magnetic metals and some other magnets set the film's thinning and inner displacements and each slab's far face, which DFT holds as they are. r²SCAN+rVV10 in our DFT code (PAW, 480 eV, dipole correction) relaxed up to 6 Å on each side of the interface, and the same atoms of each slab alone, for up to three pairs of endings. The values are those of the pair with the highest work of separation less the cost of its two cuts, which is the potential's less what the bare slabs gain in DFT. Band edges are those of the unstrained bulk crystals in HSE06, plus any spin–orbit shift from r²SCAN in VASP, lined up by the atoms' potentials in each slab's middle, and followed to the interface along any field there.", "check_against_measurements": {"summary": "The valence offsets were compared with published measurements on 103 pairs, whatever face was measured, and the conduction offsets on 40, many of them derived from measured gaps. They were 0.91 and 0.93 eV off (root mean square). Half of the valence offsets were within 0.38 eV, but 19 missed by over 1 eV, and the worst by 3.9 eV. Sorted afterwards, those with a face that is said to be made neutral by a partly filled plane, or with a warning of a field, did no better than predicting no change, and those with a gap of over 6 eV were about 1.2 eV off. The work and the dipole are unchecked. About a fifth of the library was added after this comparison: most of its magnets, ordered alloys and semimetals, every crystal of over 24 atoms, and those with Pr, Nd or a noble gas.", "properties": {"valence offset": {"bar": "missed, with a mean error in a change of 0.92 eV, against a bar of 0.35 and 1.76 for predicting no change", "least_change_taken_as_resolved": "0.95 eV"}, "conduction offset": {"bar": "missed, with a mean error in a change of 0.70 eV, against a bar of 0.35 and 1.42 for predicting no change", "least_change_taken_as_resolved": "0.95 eV"}}}, "known_limit": "Our DFT code often warns that a k-mesh, which is shifted off Γ, lacks the crystal's symmetry. For 107 bulk crystals with that warning, the HSE06 gaps were within 0.1 eV of VASP's. Its effect on the slabs is untested.", "warnings": ["HSE06 can miss a magnet's gap by over 1 eV. It makes those of iron(III)'s and chromium(III)'s oxides too wide, and those of manganese(II)'s compounds too narrow.", "Nothing tests how far the two crystals would react in time, or whether this interface could be grown. Other faces, endings or oxygen contents can give very different values."], "substrate": {"formula": "GaAs", "space_group": "F-43m", "lattice_lengths_A": [5.65, 5.65, 5.65], "face": "(110)", "cells_in_the_ending": 1, "outer_planes_before_relaxing": "GaAs, GaAs at 2.0 Å", "on_the_relaxed_bare_face": "each element's outermost atom lies at a depth of 0.0 Å for As and 0.7 Å for Ga", "hse06_gap_eV": 1.31, "r2scan_rvv10_gap_without_spin_orbit_coupling_eV": 1.02, "spin_orbit_coupling_included": true, "bare_ionisation_energy_eV": 5.17, "bare_electron_affinity_eV": 3.87}, "film": {"formula": "CuCrO2", "space_group": "R-3m", "lattice_lengths_A": [2.933, 2.933, 17.195], "face": "(01-12)", "cells_in_the_ending": 1, "outer_planes_before_relaxing": "O₂, Cu₂Cr₂ at 0.5 Å, O₂ at 1.1 Å, O₂ at 2.5 Å", "on_the_relaxed_bare_face": "each element's outermost atom lies at a depth of 0.0 Å for O, 0.6 Å for Cr and 0.6 Å for Cu", "space_group_note": "The group is that without the spins. The cell was relaxed in a magnetic order of lower symmetry.", "note": "The lattice lengths are the unstrained crystal's, and the bare levels the strained film's.", "hse06_gap_eV": 3.26, "r2scan_rvv10_gap_without_spin_orbit_coupling_eV": 1.89, "spin_orbit_coupling_included": false, "bare_ionisation_energy_eV": 5.9, "bare_electron_affinity_eV": 2.64}, "fit": "2 cells of CuCrO₂(01-12) on 3 of GaAs(110), with [2-1-10] along [001], in 67.7 Å² and 200 atoms; the film is strained by +0.1% and −3.7% in the plane and +1.7% along its normal", "values": {"valence_offset_eV": -1.02, "conduction_offset_eV": 0.94, "work_of_separation_J_per_m2": 0.63, "shortest_distance_across_A": 2.05, "interface_dipole_eV": -0.29, "alignment": "straddling (type I), with the lower conduction edge in GaAs and the higher valence edge in GaAs"}, "standard_errors": {}, "definitions": {"valence_offset_eV": "The film's valence edge less the substrate's.", "conduction_offset_eV": "The film's conduction edge less the substrate's.", "work_of_separation_J_per_m2": "The energy to part the interface into two relaxed slabs, with the film still strained.", "shortest_distance_across_A": "The shortest distance between an atom of the substrate and one of the film.", "interface_dipole_eV": "How far joining raises the film's levels against the substrate's, from where a common vacuum level puts them."}, "search": ["the learned potential PET-MAD, with D3's dispersion, relaxed 32 placings, and has a work of separation of 0.41 J/m² for this one", "GaAs ends, before relaxing and in one cell of its face, in GaAs, GaAs at 2.0 Å", "CuCrO₂ ends, before relaxing and in one cell of its face, in O₂, Cu₂Cr₂ at 0.5 Å, O₂ at 1.1 Å, O₂ at 2.5 Å", "the potential has no spin, and was given Ga in place of Cr"], "other_endings": [], "bonding": "shortest distance across 2.05 Å (O–Ga, the film's atom first); contacts within 1.17 times their covalent radii and 0.7 Å of both atoms' shortest: O–Ga 3.0 per nm² at 2.05–2.11 Å, Cr–As 3.0 per nm² at 2.59–2.72 Å, Cu–As 1.5 per nm² at 2.87 Å", "magnetism": ["bulk CuCrO₂ is antiferromagnetic, with 2.8 µB on Cr, which came lowest from 4 collinear starts in VASP's r²SCAN before it was relaxed, though another nearly ties with it; longer and non-collinear orders weren't tried, and the real crystal's may differ", "in our DFT code's spheres, which differ from VASP's, its magnetic atoms nearest the interface have 2.2 to 2.3 µB on Cr, against 2.3 µB on Cr at the bare face; inside the slab they have 2.3 µB on Cr", "CuCrO₂'s cells are counted as magnetic ones, and its slab's moments needn't cancel", "CuCrO₂'s edges leave out spin–orbit coupling", "with spins started as in the bulk, the joined cell has 0.0 µB, and its parts 0.0"], "moments_of_the_structures_atoms_bohr_magnetons": [0.0, 0.0, 0.0, 0.0, 0.0, 0.0, 0.0, 0.0, 0.0, 0.0, 0.0, 0.0, 0.0, 0.0, 0.0, 0.0, 0.0, 0.0, 0.0, 0.0, 0.0, 0.0, -0.0, 0.0, 0.0, -0.0, 0.0, 0.0, 0.0, -0.0, -0.0, 0.0, 0.0, -0.0, -0.0, 0.0, 0.0, -0.0, -0.0, 0.0, 0.0, -0.0, 0.0, 0.0, 0.0, 0.0, -0.0, 0.02, 0.0, -0.0, 0.0, -0.0, -0.0, -0.0, -0.0, -0.0, -0.0, -0.0, -0.0, -0.0, -0.0, -0.0, -0.0, -0.0, -0.0, -0.0, -0.0, -0.0, -0.0, -0.0, -0.0, -0.02, -0.0, 0.0, 0.01, 2.24, -0.01, -2.24, -0.0, 0.0, 0.01, -0.01, 0.02, 2.33, -0.02, -2.33, 0.0, -0.0, 0.01, -0.01, 0.02, 2.31, -0.02, -2.31, 0.01, -0.01, 0.01, -0.01, 0.02, 2.31, -0.02, -2.31, 0.01, -0.01, 0.01, -0.01, 0.02, 2.31, -0.02, -2.31, 0.01, -0.01, 0.01, -0.01, 0.02, 2.31, -0.02, -2.31, -0.01, 0.0, -0.0, 0.0, 0.02, 2.34, -0.02, -2.33, 0.01, -0.01, -0.01, 0.0, 0.01, 2.31, -0.01, -2.24, -0.0, 0.01, -0.0, 0.0, 0.01, 2.24, -0.01, -2.24, -0.0, 0.0, 0.01, -0.01, 0.02, 2.33, -0.02, -2.33, 0.0, -0.0, 0.01, -0.01, 0.02, 2.31, -0.02, -2.31, 0.01, -0.01, 0.01, -0.01, 0.02, 2.31, -0.02, -2.31, 0.01, -0.01, 0.01, -0.01, 0.02, 2.31, -0.02, -2.31, 0.01, -0.01, 0.01, -0.01, 0.02, 2.32, -0.02, -2.32, 0.0, 0.0, -0.0, -0.0, 0.02, 2.36, -0.02, -2.35, 0.01, -0.01, 0.0, 0.01, 0.01, 2.27, -0.01, -2.33, 0.0, 0.01], "structure": {"cell_A": [[0.0, 5.65, 0.0], [-11.985, 0.0, 0.0], [0.0, 0.0, 56.0]], "symbols": "Ga As Ga As Ga As Ga As Ga As Ga As Ga As Ga As Ga As Ga As Ga As Ga As Ga As Ga As Ga As Ga As Ga As Ga As Ga As Ga As Ga As Ga As Ga As Ga As Ga As Ga As Ga As Ga As Ga As Ga As Ga As Ga As Ga As Ga As Ga As Ga As O O Cu Cr Cu Cr O O O O Cu Cr Cu Cr O O O O Cu Cr Cu Cr O O O O Cu Cr Cu Cr O O O O Cu Cr Cu Cr O O O O Cu Cr Cu Cr O O O O Cu Cr Cu Cr O O O O Cu Cr Cu Cr O O O O Cu Cr Cu Cr O O O O Cu Cr Cu Cr O O O O Cu Cr Cu Cr O O O O Cu Cr Cu Cr O O O O Cu Cr Cu Cr O O O O Cu Cr Cu Cr O O O O Cu Cr Cu Cr O O O O Cu Cr Cu Cr O O", "substrate_atoms": 72, "positions_from_the_learned_potential_A": [[-6.0, 2.42, 7.27], [-8.0, 1.23, 6.6], [-7.99, 0.01, 8.75], [-6.0, 4.25, 8.85], [-5.99, 2.81, 10.85], [-7.99, 1.39, 10.82], [-7.99, 0.0, 12.83], [-5.99, 4.24, 12.83], [-5.99, 2.82, 14.83], [-7.99, 1.41, 14.83], [-7.99, 0.0, 16.83], [-5.99, 4.24, 16.83], [-5.99, 2.82, 18.82], [-7.99, 1.41, 18.82], [-7.99, 0.0, 20.82], [-5.99, 4.24, 20.82], [-5.99, 2.82, 22.82], [-7.99, 1.41, 22.82], [-8.04, 0.04, 24.86], [-6.05, 4.27, 24.76], [-6.02, 2.86, 26.72], [-7.98, 1.43, 26.91], [-7.81, 5.37, 28.69], [-5.8, 4.02, 28.83], [-2.0, 2.42, 7.27], [-4.0, 1.23, 6.6], [-4.0, 0.01, 8.75], [-2.0, 4.25, 8.85], [-2.0, 2.81, 10.85], [-4.0, 1.39, 10.82], [-3.99, 0.0, 12.83], [-2.0, 4.24, 12.83], [-2.0, 2.82, 14.83], [-3.99, 1.41, 14.83], [-3.99, 0.0, 16.83], [-2.0, 4.24, 16.83], [-2.0, 2.82, 18.82], [-3.99, 1.41, 18.82], [-3.99, 0.0, 20.82], [-2.0, 4.24, 20.82], [-2.0, 2.82, 22.82], [-3.99, 1.41, 22.82], [-3.99, 5.57, 24.71], [-1.94, 4.23, 24.8], [-1.96, 2.76, 26.75], [-4.02, 1.52, 26.53], [-4.1, 5.42, 28.06], [-2.22, 4.16, 28.68], [-9.99, 2.42, 7.27], [-0.01, 1.23, 6.6], [-0.0, 0.01, 8.75], [-9.99, 4.25, 8.85], [-9.99, 2.81, 10.85], [-0.0, 1.39, 10.82], [-11.98, 0.0, 12.83], [-9.99, 4.24, 12.83], [-9.99, 2.82, 14.83], [0.0, 1.41, 14.83], [0.0, 0.0, 16.83], [-9.99, 4.24, 16.83], [-9.99, 2.82, 18.82], [-11.98, 1.41, 18.82], [-11.98, 0.0, 20.82], [-9.99, 4.24, 20.82], [-9.99, 2.82, 22.82], [0.0, 1.41, 22.82], [-11.94, 0.03, 24.88], [-9.99, 4.2, 24.9], [-9.98, 2.86, 27.02], [-11.96, 1.39, 26.98], [-0.17, 5.4, 28.88], [-9.96, 4.19, 29.11], [-8.79, 4.33, 49.4], [-8.79, 1.5, 49.4], [-10.56, 4.33, 48.82], [-7.75, 0.09, 48.79], [-10.56, 1.51, 48.82], [-7.75, 2.92, 48.79], [-6.39, 1.51, 48.41], [-6.39, 4.33, 48.41], [-8.03, 2.92, 46.85], [-8.03, 0.09, 46.85], [-9.8, 2.92, 46.34], [-6.79, 4.33, 46.39], [-9.8, 0.09, 46.34], [-6.79, 1.5, 46.39], [-5.58, 0.09, 45.84], [-5.58, 2.91, 45.84], [-7.29, 1.53, 44.43], [-7.29, 4.35, 44.43], [-9.06, 1.48, 43.89], [-6.07, 2.89, 43.89], [-9.06, 4.31, 43.89], [-6.07, 0.07, 43.89], [-10.83, 1.43, 43.36], [-10.83, 4.26, 43.36], [-6.55, 0.08, 41.93], [-6.55, 2.9, 41.93], [-8.32, 0.03, 41.4], [-11.32, 4.27, 41.4], [-8.32, 2.86, 41.4], [-11.32, 1.44, 41.4], [-10.09, 5.63, 40.86], [-10.09, 2.81, 40.86], [-5.81, 4.28, 39.44], [-5.81, 1.45, 39.44], [-7.58, 4.23, 38.9], [-10.58, 2.82, 38.9], [-7.58, 1.41, 38.9], [-10.58, 5.64, 38.9], [-9.35, 4.18, 38.37], [-9.35, 1.36, 38.37], [-11.07, 0.0, 36.95], [-11.07, 2.83, 36.95], [-6.84, 2.78, 36.41], [-9.84, 1.37, 36.41], [-6.84, 5.61, 36.41], [-9.84, 4.2, 36.41], [-8.61, 2.78, 35.88], [-8.61, 5.6, 35.89], [-10.35, 4.2, 34.48], [-10.33, 1.37, 34.49], [-6.08, 1.37, 33.97], [-9.1, 5.6, 33.97], [-6.11, 4.19, 33.9], [-9.11, 2.8, 33.96], [-7.85, 1.36, 33.5], [-7.88, 4.21, 33.39], [-9.59, 2.74, 32.06], [-9.55, 5.64, 32.03], [-11.36, 2.75, 31.6], [-8.41, 4.17, 31.42], [-11.35, 0.02, 31.65], [-8.24, 1.39, 31.62], [-7.32, 0.02, 30.72], [-7.23, 2.79, 30.98], [-2.8, 1.5, 49.4], [-2.8, 4.33, 49.4], [-4.56, 1.51, 48.82], [-1.75, 2.92, 48.79], [-4.56, 4.33, 48.82], [-1.75, 0.09, 48.79], [-0.4, 4.33, 48.41], [-0.4, 1.5, 48.41], [-2.04, 0.09, 46.85], [-2.04, 2.92, 46.85], [-3.81, 0.1, 46.34], [-0.79, 1.5, 46.39], [-3.81, 2.92, 46.34], [-0.79, 4.33, 46.39], [-11.57, 2.91, 45.84], [-11.57, 0.09, 45.84], [-1.3, 4.35, 44.43], [-1.3, 1.53, 44.43], [-3.07, 4.31, 43.89], [-0.08, 0.07, 43.89], [-3.07, 1.48, 43.89], [-0.08, 2.89, 43.89], [-4.84, 4.26, 43.36], [-4.84, 1.43, 43.36], [-0.56, 2.9, 41.93], [-0.56, 0.08, 41.93], [-2.33, 2.86, 41.4], [-5.33, 1.44, 41.4], [-2.33, 0.03, 41.4], [-5.33, 4.27, 41.4], [-4.1, 2.81, 40.86], [-4.1, 5.63, 40.86], [-11.81, 1.45, 39.44], [-11.81, 4.28, 39.44], [-1.59, 1.41, 38.9], [-4.59, 5.64, 38.9], [-1.59, 4.23, 38.9], [-4.59, 2.82, 38.9], [-3.36, 1.36, 38.37], [-3.36, 4.18, 38.37], [-5.07, 2.83, 36.95], [-5.07, 0.0, 36.95], [-0.85, 5.61, 36.41], [-3.85, 4.2, 36.41], [-0.85, 2.78, 36.41], [-3.85, 1.37, 36.41], [-2.63, 5.6, 35.86], [-2.63, 2.78, 35.85], [-4.31, 1.37, 34.42], [-4.34, 4.2, 34.42], [-0.13, 4.21, 33.89], [-3.12, 2.8, 33.86], [-0.11, 1.36, 33.96], [-3.12, 5.59, 33.89], [-1.91, 4.21, 33.31], [-1.89, 1.35, 33.41], [-3.54, 5.62, 31.74], [-3.58, 2.76, 31.85], [-5.4, 5.61, 31.21], [-2.21, 1.37, 31.5], [-5.4, 2.8, 31.37], [-2.31, 4.17, 31.24], [-1.09, 2.75, 31.0], [-1.02, 0.02, 30.82]], "relaxed_positions_A": [[-6.0, 2.42, 7.27], [-8.0, 1.23, 6.6], [-7.99, 0.01, 8.75], [-6.0, 4.25, 8.85], [-5.99, 2.81, 10.85], [-7.99, 1.39, 10.82], [-7.99, 0.0, 12.83], [-5.99, 4.24, 12.83], [-5.99, 2.82, 14.83], [-7.99, 1.41, 14.83], [-7.99, 0.0, 16.83], [-5.99, 4.24, 16.83], [-5.99, 2.82, 18.82], [-7.99, 1.41, 18.82], [-7.99, 0.0, 20.82], [-5.99, 4.24, 20.82], [-5.99, 2.82, 22.82], [-7.99, 1.41, 22.82], [-8.03, 0.03, 24.86], [-6.03, 4.27, 24.75], [-6.0, 2.84, 26.69], [-7.94, 1.39, 26.92], [-7.71, 5.35, 28.74], [-5.76, 3.94, 28.83], [-2.0, 2.42, 7.27], [-4.0, 1.23, 6.6], [-4.0, 0.01, 8.75], [-2.0, 4.25, 8.85], [-2.0, 2.81, 10.85], [-4.0, 1.39, 10.82], [-3.99, 0.0, 12.83], [-2.0, 4.24, 12.83], [-2.0, 2.82, 14.83], [-3.99, 1.41, 14.83], [-3.99, 0.0, 16.83], [-2.0, 4.24, 16.83], [-2.0, 2.82, 18.82], [-3.99, 1.41, 18.82], [-3.99, 0.0, 20.82], [-2.0, 4.24, 20.82], [-2.0, 2.82, 22.82], [-3.99, 1.41, 22.82], [-3.97, 5.56, 24.71], [-1.92, 4.23, 24.81], [-1.93, 2.74, 26.76], [-4.0, 1.49, 26.55], [-4.08, 5.39, 28.08], [-2.2, 4.11, 28.72], [-9.99, 2.42, 7.27], [-0.01, 1.23, 6.6], [-0.0, 0.01, 8.75], [-9.99, 4.25, 8.85], [-9.99, 2.81, 10.85], [-0.0, 1.39, 10.82], [-11.98, 0.0, 12.83], [-9.99, 4.24, 12.83], [-9.99, 2.82, 14.83], [0.0, 1.41, 14.83], [0.0, 0.0, 16.83], [-9.99, 4.24, 16.83], [-9.99, 2.82, 18.82], [-11.98, 1.41, 18.82], [-11.98, 0.0, 20.82], [-9.99, 4.24, 20.82], [-9.99, 2.82, 22.82], [0.0, 1.41, 22.82], [-11.92, 0.03, 24.89], [-9.98, 4.18, 24.91], [-9.93, 2.84, 27.03], [-11.93, 1.36, 27.01], [-0.15, 5.37, 28.92], [-9.9, 4.2, 29.1], [-8.83, 4.39, 49.34], [-8.83, 1.56, 49.35], [-10.59, 4.39, 48.76], [-7.78, 0.15, 48.73], [-10.59, 1.57, 48.76], [-7.78, 2.97, 48.73], [-6.42, 1.56, 48.36], [-6.42, 4.39, 48.36], [-8.07, 2.98, 46.8], [-8.07, 0.15, 46.8], [-9.84, 2.98, 46.28], [-6.82, 4.39, 46.34], [-9.84, 0.15, 46.28], [-6.82, 1.56, 46.34], [-5.62, 0.15, 45.79], [-5.61, 2.97, 45.79], [-7.33, 1.58, 44.37], [-7.33, 4.41, 44.37], [-9.1, 1.54, 43.83], [-6.1, 2.95, 43.83], [-9.1, 4.36, 43.83], [-6.1, 0.13, 43.83], [-10.87, 1.49, 43.3], [-10.87, 4.32, 43.3], [-6.59, 0.14, 41.88], [-6.59, 2.96, 41.88], [-8.36, 0.09, 41.34], [-11.36, 4.33, 41.34], [-8.36, 2.91, 41.34], [-11.36, 1.5, 41.34], [-10.13, 5.69, 40.81], [-10.13, 2.87, 40.81], [-5.85, 4.34, 39.39], [-5.85, 1.51, 39.39], [-7.62, 4.29, 38.85], [-10.61, 2.88, 38.85], [-7.62, 1.47, 38.85], [-10.61, 5.7, 38.85], [-9.39, 4.24, 38.31], [-9.39, 1.42, 38.31], [-11.1, 0.06, 36.89], [-11.1, 2.89, 36.89], [-6.88, 2.84, 36.35], [-9.87, 1.43, 36.35], [-6.88, 5.67, 36.35], [-9.87, 4.25, 36.35], [-8.62, 2.85, 35.83], [-8.62, 5.67, 35.82], [-10.38, 4.22, 34.45], [-10.37, 1.4, 34.46], [-6.1, 1.4, 33.85], [-9.12, 5.62, 33.91], [-6.12, 4.22, 33.84], [-9.11, 2.82, 33.93], [-7.87, 1.38, 33.38], [-7.87, 4.23, 33.32], [-9.62, 2.77, 32.06], [-9.63, 5.62, 32.02], [-11.38, 2.76, 31.6], [-8.44, 4.17, 31.4], [-11.4, 0.01, 31.64], [-8.34, 1.4, 31.52], [-7.27, 0.01, 30.72], [-7.21, 2.77, 30.99], [-2.84, 1.56, 49.34], [-2.84, 4.39, 49.35], [-4.6, 1.56, 48.76], [-1.79, 2.97, 48.73], [-4.6, 4.39, 48.76], [-1.79, 0.15, 48.73], [-0.43, 4.39, 48.36], [-0.43, 1.56, 48.36], [-2.08, 0.15, 46.8], [-2.07, 2.98, 46.8], [-3.85, 0.15, 46.28], [-0.83, 1.56, 46.34], [-3.85, 2.98, 46.28], [-0.83, 4.39, 46.34], [-11.61, 2.97, 45.79], [-11.61, 0.15, 45.79], [-1.34, 4.41, 44.37], [-1.34, 1.58, 44.37], [-3.11, 4.36, 43.83], [-0.11, 0.13, 43.83], [-3.11, 1.54, 43.83], [-0.11, 2.95, 43.83], [-4.88, 4.32, 43.3], [-4.88, 1.49, 43.3], [-0.6, 2.96, 41.88], [-0.6, 0.14, 41.88], [-2.37, 2.91, 41.34], [-5.36, 1.5, 41.34], [-2.37, 0.09, 41.34], [-5.36, 4.33, 41.34], [-4.14, 2.87, 40.81], [-4.14, 5.69, 40.81], [-11.84, 1.51, 39.39], [-11.84, 4.34, 39.39], [-1.63, 1.47, 38.85], [-4.62, 5.7, 38.85], [-1.63, 4.29, 38.85], [-4.62, 2.88, 38.85], [-3.4, 1.42, 38.31], [-3.4, 4.24, 38.31], [-5.11, 2.89, 36.89], [-5.11, 0.06, 36.89], [-0.88, 5.67, 36.35], [-3.88, 4.25, 36.35], [-0.88, 2.84, 36.35], [-3.88, 1.43, 36.35], [-2.63, 5.66, 35.77], [-2.63, 2.84, 35.78], [-4.37, 1.41, 34.42], [-4.38, 4.22, 34.42], [-0.14, 4.22, 33.87], [-3.13, 2.83, 33.85], [-0.13, 1.4, 33.87], [-3.16, 5.63, 33.82], [-1.89, 4.24, 33.28], [-1.9, 1.39, 33.32], [-3.63, 5.6, 31.85], [-3.6, 2.78, 31.89], [-5.44, 5.61, 31.34], [-2.29, 1.38, 31.45], [-5.42, 2.8, 31.44], [-2.29, 4.17, 31.31], [-1.08, 2.74, 31.0], [-1.04, 0.01, 30.81]], "largest_force_eV_per_A": 0.111}, "run_times": ["structure search with the learned potential PET-MAD and D3 (200 atoms): 362 s on 16 vCPUs (AMD EPYC).", "r²SCAN+rVV10 potentials and edges of a bulk crystal in our DFT code, 2 runs (2 to 8 atoms): 9 to 12 s each on 16 vCPUs (AMD EPYC, Intel Xeon).", "HSE06 band edges of a bulk crystal in our DFT code, 2 runs (2 to 8 atoms): 11 to 13 s each on 16 vCPUs (AMD EPYC, Intel Xeon).", "r²SCAN+rVV10 relaxation of a slab in our DFT code (200 atoms): 2,200 s on 60 vCPUs (AMD EPYC).", "r²SCAN+rVV10 single point of a slab in our DFT code (200 atoms): 283 s on 60 vCPUs (AMD EPYC).", "r²SCAN+rVV10 relaxation of a slab in our DFT code, 2 runs (72 to 128 atoms): 84 to 538 s each on 16 vCPUs (AMD EPYC).", "r²SCAN+rVV10 single point of a slab in our DFT code, 2 runs (72 to 128 atoms): 64 to 145 s each on 16 vCPUs (AMD EPYC)."]}